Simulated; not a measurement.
{"property": "ideal shear strength", "host": "ZrC", "host_structure": "rock-salt", "load": "shear on (1 1 0) along [1 -1 0]", "series": ["Ideal strengths of rock-salt ZrC", "The ideal strength of rock-salt crystals in shear on (1 1 0) along [1 -1 0]"], "definition": "The crystal's (1 1 0) planes, whose normal is z, are sheared evenly towards [1 -1 0], which is x, with its atoms and the other five stresses relaxed. The ideal strength is the first peak of the true stress against the engineering strain, along a path that keeps the cell's periodicity and the symmetry that the load leaves. It is an upper bound for a crystal with no defects, and real ones usually fail far below it.", "method": "r²SCAN, PBEsol and RPBE each relaxed the crystal and followed its own path, in VASP 6.6.1 (a patched build), in a cell of 2 atoms with 5,832 k-points and Methfessel–Paxton smearing of 0.2 eV. All values are from plane waves to 600 eV and the PAW datasets Zr_sv_GW and C_GW_new. Stresses were corrected for the basis's Pulay stress. An optimiser of ours relaxed whatever the load's symmetry leaves free, until what was left should change the stress by about 1% or 0.02 GPa, though a point, even the peak, can be some 6% high where the crystal is about to give way. The highest point was then nudged, within that symmetry, and relaxed again more tightly. A fall of under 2% or 0.12 GPa isn't counted as a peak. The peak is the highest calculated point, so its strain can be off by half a step, and its stress can be about 2% low. The runs had no spin, and at the highest stress a start from parallel moments found no lower state. r²SCAN's path was tested near its highest stress, and further back if it was unstable there. The test took the phonons by finite displacements (Phonopy), at the 16 wavevectors of a supercell of 32 atoms with 192 k-points, and long waves in every direction from the elastic constants under that stress. It misses instabilities at other wavevectors, and any that has healed by that strain. Wavevectors are in the conventional cell's reciprocal vectors. A long wave's stiffness isn't given where a phonon at Γ is imaginary. There is no spin–orbit coupling, zero-point motion or temperature.", "known_errors": "On the cases calculated so far, the main method missed its check against published measurements, most of them taken from abstracts or at second hand: a crystal's lowest limit in shear differed from the stress at an indenter's first pop-in by 38% (1.9 GPa) at the median of 22 crystals, and was the higher in 12, and the order was right in 83% of the pairs whose measurements differ by over 30%. In a sample of cases, a finer k-mesh with less smearing moved most peaks by under 1%, but several metals' by up to 7%. Where a curve pauses, the mesh can also decide whether that pause counts as the first peak, and so change the value severalfold. Single points in a second code, our DFT code, on the same structures gave most peak stresses within 2%, and all over 1 GPa within 6%. A metal's first slope is less certain than its peak. ", "peak_stress_GPa": {"r2SCAN": 29.6, "PBEsol": 31.8, "RPBE": 26.6}, "agreement": "The methods span 5.2 GPa, or 18% of their mean size.", "strain_at_the_peak_percent": {"r2SCAN": 28.0, "PBEsol": 28.0, "RPBE": 28.0}, "how_the_path_ends": {"r2SCAN, PBEsol and RPBE": "The stress passes through a smooth peak."}, "earlier_instability": "In r²SCAN the path becomes unstable at about 10.6% strain and 17.7 GPa, which is 60% of its highest stress, by a soft phonon at q = (0, 0, 1). Beyond that the crystal would leave this path. It may fail there, or turn into a less symmetric form that carries more, which wasn't followed.", "peak_stress_over_modulus_under_this_load_r2SCAN": 0.164, "unstrained_crystal": {"space_group": "Fm-3m (225)", "conventional_cell_to_which_the_indices_refer": {"r2SCAN": {"a_ang": 4.712}, "PBEsol": {"a_ang": 4.671}, "RPBE": {"a_ang": 4.734}}, "modulus_under_this_load_from_the_elastic_constants_r2SCAN_GPa": 180, "the_same_from_a_parabola_through_the_path's_first_three_points_r2SCAN_GPa": 181, "structure_r2SCAN": {"cell_ang": [[-1.666, -2.356, 1.666], [1.666, -2.356, 1.666], [0.0, 0.0, 3.332]], "atoms_ang": ["Zr 0.000 0.000 0.000", "C 0.000 -2.356 3.332"]}}, "path_r2SCAN": {"columns": ["strain_percent", "stress_GPa", "energy_meV_per_atom", "volume_change_percent", "strain_along_z_percent", "the_Zr–C_bond_that_stretches_most_ang"], "rows": ["0.0 | 0.0 | 0.0 | 0.0 | 0.0 | 2.356", "1.4 | 2.52 | 1.4 | 0.0 | 0.0 | 2.373", "3.5 | 6.26 | 9.0 | 0.2 | 0.1 | 2.4", "7.0 | 12.2 | 35.4 | 0.7 | 0.5 | 2.449", "10.5 | 17.6 | 77.9 | 1.5 | 1.2 | 2.503", "14.0 | 22.0 | 134.1 | 2.7 | 2.2 | 2.561", "17.5 | 25.4 | 201.2 | 4.1 | 3.4 | 2.624", "21.0 | 27.7 | 275.8 | 5.9 | 4.8 | 2.69", "24.5 | 29.0 | 355.8 | 7.8 | 6.5 | 2.758", "28.0 | 29.6 | 439.1 | 9.7 | 8.3 | 2.826", "31.5 | 29.1 | 521.9 | 11.9 | 10.3 | 2.897", "35.0 | 28.0 | 603.7 | 14.0 | 12.4 | 2.967"]}, "tests_of_stability_r2SCAN": {"columns": ["strain_percent", "lowest_phonon", "stiffness_of_the_softest_long_wave_GPa"], "rows": ["7.0 | 4.08 THz at q = (0, 0, 1) | 145.4", "10.5 | 0.80 THz at q = (0, 0, 1) | 126.7", "14.0 | 4.05i THz at q = (0, 0, 1) | 103.3", "24.5 | 7.40i THz at q = (0, 0, 1) | –"]}, "path_PBEsol_strain_percent_and_stress_GPa": "0.0 0.0; 1.4 2.7; 3.5 6.72; 7.0 13.2; 10.5 19.0; 14.0 23.7; 17.5 27.4; 21.0 30.0; 24.5 31.4; 28.0 31.8; 31.5 30.9", "path_RPBE_strain_percent_and_stress_GPa": "0.0 0.0; 1.4 2.33; 3.5 5.78; 7.0 11.3; 10.5 16.1; 14.0 20.1; 17.5 23.1; 21.0 25.2; 24.5 26.2; 28.0 26.6; 31.5 25.9", "at_the_highest_stress_r2SCAN": {"space_group": "C2/m (12)", "stresses_xx_yy_zz_yz_xz_xy_GPa_tension_positive": [-0.02, 0.0, -0.01, 0.0, 29.6, 0.0], "bonds_in_the_cell_with_their_lengths_unstrained_and_here_ang": ["2 Zr–C: 2.36 to 2.83", "2 Zr–C: 2.36 to 2.33", "2 Zr–C: 2.36 to 2.19"], "structure": {"cell_ang": [[-1.242, -2.327, 1.804], [2.175, -2.327, 1.804], [0.933, 0.0, 3.609]], "atoms_ang": ["Zr 0.000 0.000 0.000", "C 0.933 -2.327 3.609"]}}, "run_times": ["r²SCAN relaxation of the crystal, in VASP (2 atoms): 137 s on 16 vCPUs (AMD EPYC).", "r²SCAN relaxations along the path, in VASP, 2 runs (2 atoms): 378 to 1,220 s each on 16 vCPUs (Intel Xeon).", "r²SCAN single point at the peak, and a trial of moments, in VASP (2 atoms): 466 s on 16 vCPUs (AMD EPYC).", "r²SCAN phonons and stiffness of the unstrained crystal, in VASP (32 atoms): 1,185 s on 32 vCPUs (Intel Xeon).", "r²SCAN phonons and stiffness of the strained crystal, in VASP, 4 runs (32 atoms): 4,113 to 5,429 s each on 32 vCPUs (AMD EPYC, Intel Xeon).", "PBEsol relaxation of the crystal, in VASP (2 atoms): 30 s on 16 vCPUs (Intel Xeon).", "PBEsol relaxations along the path, in VASP (2 atoms): 681 s on 16 vCPUs (AMD EPYC).", "RPBE relaxation of the crystal, in VASP (2 atoms): 32 s on 16 vCPUs (AMD EPYC).", "RPBE relaxations along the path, in VASP (2 atoms): 506 s on 16 vCPUs (AMD EPYC)."]}